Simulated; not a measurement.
{"formula": "Cs2SbH", "space_group": "Pnma", "property": "orbital make-up of the electronic states", "method": {"name": "r²SCAN+rVV10, with Löwdin's projections of the states", "program": "our DFT code", "known_error": "In our tests on 61 crystals, our DFT code and VASP agreed within 0.05 eV on a centre and 1 point on a share nine times in ten, but another choice of orbitals often changes a share by 10 to 60% of itself, and typically moves a centre by 0.1 eV, or by 0.3 for an early metal's d and 0.7 for a metal's p."}, "notes": ["Our DFT code projects the states on free atoms' orbitals, made orthogonal by Löwdin's method, and our own script averages over energy, so counts and shares are approximate.", "A shell's centre is the mean energy of the middle 80% of its filled states, over all its element's atoms, and its marks are the means around their 10% and 90% points. Its count includes its share of the bonds, so a formally empty shell has one too.", "Energies are from the valence-band top, and states are counted down to −12 eV, or −17 for Cs 5p, Sb 5s and Sb 5p. A shell may have gaps between its marks, so its centre is a mean and needn't be a level. Weight in a distant band can pull a mark far out, and the centre too.", "The shares of the highest filled and the lowest empty state are means over any states that are degenerate with them. Those within 0.3 eV can differ, since a flatter band nearby can outweigh that state.", "The empty d shell of Cs isn't projected on, so the other atoms' shares take in part of that weight.", "These states are calculated without spin–orbit coupling, which would split Cs 5p and Sb 5p.", "The remaining notes are on the crystal's structure and ground state.", "The gap in r²SCAN+rVV10 is typically 20 to 30% too narrow, by our tests."], "caution": "Some of these results are doubtful; see the notes after them.", "values": {"filled_shells": {"Cs 5p": {"electrons_per_atom": 6.0, "centre_eV": -9.38, "lower_mark_eV": -9.7, "upper_mark_eV": -9.0}, "Sb 5s": {"electrons_per_atom": 1.7, "centre_eV": -7.79, "lower_mark_eV": -9.8, "upper_mark_eV": -3.4}, "Sb 5p": {"electrons_per_atom": 4.3, "centre_eV": -0.81, "lower_mark_eV": -3.6, "upper_mark_eV": -0.1}, "H 1s": {"electrons_per_atom": 1.1, "centre_eV": -5.21, "lower_mark_eV": -9.3, "upper_mark_eV": -3.3}}, "shares_within_0.3_eV_of_the_valence_band_top_percent": {"Sb 5p": 90, "the rest": 10}, "shares_within_0.3_eV_of_the_conduction_band_bottom_percent": {"Sb 5p": 15, "H 1s": 9, "Sb 5s": 9, "the rest": 67}, "shares_of_the_highest_filled_state_percent": {"Sb 5p": 94, "the rest": 6}, "shares_of_the_lowest_empty_state_percent": {"Sb 5s": 20, "Sb 5p": 4, "H 1s": 1, "the rest": 75}}, "structure": {"cell": {"a": 12.713, "b": 9.281, "c": 6.338}, "sites": [["Cs", "8d", 0.1281, 0.0007, 0.2259], ["Sb", "4c", 0.3777, 0.25, 0.2277], ["H", "4c", 0.2807, 0.25, 0.4217]], "relaxed_in": "r²SCAN+rVV10", "starting_structure": "a guess, made by putting other elements into another crystal's structure, and relaxing or resizing it with learned potentials"}, "ground_state": {"method": "r²SCAN+rVV10", "program": "our DFT code", "energy_above_hull_meV_per_atom": 4, "magnetic_order": "none"}, "notes_on_the_results": {"notes": ["The highest energy at which Cs 5p holds most of the states is −9.10 eV, and the next band begins 0.50 eV above that.", "The rest of the states lies in shells that aren't named, such as most elements' outer s, or in no orbital, as between the atoms. At the conduction-band bottom it is so large that the named shells are a poor description. Most metals' empty p shells aren't projected on, so their neighbours' counts and shares take in part of that weight."]}, "run_times": {"this_property": ["Our DFT code, r²SCAN+rVV10 single point with density of states (16 atoms, 36 k-points, 270-point k-mesh for the density of states): 43 s on 16 vCPUs (Intel Xeon)."]}}